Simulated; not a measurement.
{"title": "F dissolved in CsCl-type RuSi, between its sites and at its vacancies", "series": ["F in silicides, at vacancies", "F in silicides, between the sites", "Light impurities in CsCl-type RuSi, at Ru vacancies", "Light impurities in CsCl-type RuSi, at Si vacancies", "Light impurities in CsCl-type RuSi, between the sites"], "method": "Plane-wave PAW DFT in VASP 6.6.1, in a neutral periodic cell of the ideal crystal, of fixed size, with no spin–orbit coupling. The supercells have no spin, though PBEsol tested the guest's main structures for a moment. The learned potentials PET-OMat-S 1.0 and PET-MAD-S 1.6 proposed structures and shaped the optimiser's steps, and give none of the values. r²SCAN relaxed them with quicker settings: a coarse 2×2×2 k-mesh, a smearing of 0.2 eV, a cutoff of 400 eV, and softer PAW datasets, some with fewer semicore shells. Those also gave the guest's force constants, by central differences with the host held still. Its final energies are single points at 500 eV, with the recommended or harder datasets, on a 5×5×5 mesh in the coarse mesh's density (Harris's energy), extrapolated from a smearing of 0.1 eV to none. For those each structure was given any symmetry that it had within 0.1 Å, and stretched to those datasets' lattice, which was relaxed at 800 eV. r²SCAN+rVV10, PBEsol and RPBE gave single points at those structures on the coarse mesh, stretched to each one's own lattice (for r²SCAN+rVV10 only to first order, by the pressure), and take r²SCAN's correction for the mesh and its force constants. Each relaxed its own gases and elements.", "search": "Each potential relaxed the guest from starts all over the crystal and within 2.8 Å of each vacancy, and shook the lowest forms. Forms with a neighbour of another element in the vacancy, and the guest at that neighbour's site, were also sought. r²SCAN screened the unlike low ones by single points, and relaxed the likeliest. A lower form can be missed, and the guest meets no other defect or guest. Twenty random cases were searched again, harder and from another seed but with the same potentials. They gave no lower interstitial, and one trap that was 0.04 eV lower. ", "definitions": "A solution energy is that of putting one guest atom in the crystal, in the lowest form found, and is positive where that costs energy. It's static unless it has the zero-point energies, of the guest and the gas alone. At a vacancy the guest may take the empty site or lie beside it, and the removed atom joins its own pure element (hexagonal close-packed Ru; diamond-cubic Si), so those energies are lower in a crystal that is poor in that element, and the sites are not for one equilibrium. A binding energy is that gained when an interstitial guest meets a vacancy that is already there. A solubility is the guests per host atom in equilibrium with 1 bar of each named gas, for an ideal gas and guests that don't meet. Above about −2 it only says how far the guest's activity must fall for the solution to be dilute, and any compound that the guest forms with the host would cap it. Values at a temperature count the guest's own harmonic vibrations and its equivalent places, but not the host's vibrations, expansion, melting or changes of phase, which can be worth a decade or two. A relaxation volume is the defect's swelling of the crystal at a fixed shape: the rise in the cell's pressure times its volume, over the bulk modulus for an even scaling of the perfect crystal. A free crystal's can differ much where the crystal is anisotropic or its atoms shift under pressure, and a small one even in sign. The strain energy is roughly what the even swelling would release, and hasn't been taken off.", "known_errors": "We found no sound measurement for this sort of guest and host, so these values are unchecked. In tests, a still finer mesh moved solution and binding energies by up to 0.07 eV (6%) in eight cases, harder datasets at 600 eV by up to 0.04 eV (1%) in six, and a self-consistent density moved five solution energies by up to 0.03 eV (1%). Seventeen metals' vacancies were within 3% of a second program's. The fine mesh's own correction can be 0.6 eV (20 to 60%), so the other methods, which borrow it, aren't wholly independent. The cell's size wasn't tested. Relaxation volumes come from the coarse mesh, and were up to 12% off for five interstitials, and probably about 20% for copper's vacancy, though one doubtful test gave 50%.", "host": {"name": "CsCl-type RuSi", "structure": "CsCl type", "space_group": "Pm-3m (221)", "r²SCAN lattice constants, Å": [2.916, 2.916, 2.916], "r²SCAN bulk modulus, under a uniform stretch with no relaxation, GPa": 280, "supercell": "108 sites, about 12 Å or more from their images", "formation energy, eV per atom": {"r²SCAN": -0.64, "r²SCAN+rVV10": -0.66, "PBEsol": -0.72, "RPBE": -0.61}, "r²SCAN mean Bader charges, e": {"Ru": -0.78, "Si": 0.78}}, "forms": {"as an interstitial": {"solution energy, eV": {"from F₂ gas": {"static": {"r²SCAN": 2.32, "r²SCAN+rVV10": 2.33, "PBEsol": 2.63, "RPBE": 2.66}, "with zero-point energies": {"r²SCAN": 2.37, "r²SCAN+rVV10": 2.38, "PBEsol": 2.68, "RPBE": 2.71}}, "from HF, leaving H₂": {"static": {"r²SCAN": 5.14, "r²SCAN+rVV10": 5.15, "PBEsol": 5.43, "RPBE": 5.36}, "with zero-point energies": {"r²SCAN": 5.11, "r²SCAN+rVV10": 5.12, "PBEsol": 5.4, "RPBE": 5.33}}}, "agreement": "r²SCAN, r²SCAN+rVV10, PBEsol and RPBE put the static solution energy from F₂ gas from 2.32 to 2.66 eV, a spread of 15% of r²SCAN's value.", "log₁₀ of the solubility in this form": {"under F₂": {"100 °C": {"r²SCAN": -35.8, "r²SCAN+rVV10": -36.0, "PBEsol": -40.1, "RPBE": -40.5}, "400 °C": {"r²SCAN": -21.6, "r²SCAN+rVV10": -21.7, "PBEsol": -24.0, "RPBE": -24.2}, "800 °C": {"r²SCAN": -15.0, "r²SCAN+rVV10": -15.1, "PBEsol": -16.5, "RPBE": -16.7}}, "under HF and H₂": {"100 °C": {"r²SCAN": -73.2, "r²SCAN+rVV10": -73.4, "PBEsol": -77.2, "RPBE": -76.2}, "400 °C": {"r²SCAN": -42.5, "r²SCAN+rVV10": -42.6, "PBEsol": -44.7, "RPBE": -44.2}, "800 °C": {"r²SCAN": -28.2, "r²SCAN+rVV10": -28.3, "PBEsol": -29.6, "RPBE": -29.3}}}, "r²SCAN's lowest form": {"form": "The guest lies 0.75 Å from the nearest site, which is one of Si. Site with no atom of its own within 0.7 Å: Si (0.8 Å from the guest). An atom of Si (1.6 Å from the guest) lies off the sites, or shares one.", "guest's nearest atoms' distances, Å": {"Si": [1.58]}, "guest's Bader charge, e": -0.96, "guest's Bader volume, Å³": 7.9, "quanta of the guest's vibrations, meV": [37, 37, 89], "relaxation volume, Å³": 16.6, "strain energy of the fixed cell, eV": 0.18, "atoms around the guest (x y z from it, Å)": "Si 0.00 -1.58 0.00; Ru -1.58 0.81 1.58; Ru 1.58 0.81 -1.58; Ru -1.58 0.81 -1.58; Ru 1.58 0.81 1.58; Si 0.00 2.38 0.00; Si 0.00 -0.71 2.92; Si -2.92 -0.71 0.00; Si 0.00 -0.71 -2.92; Si 2.92 -0.71 0.00; Ru -1.53 -2.24 -1.53; Ru 1.53 -2.24 1.53; Ru -1.53 -2.24 1.53; Ru 1.53 -2.24 -1.53"}}, "at the Ru vacancy": {"lone vacancy's formation energy, eV": {"r²SCAN": 1.98, "r²SCAN+rVV10": 2.07, "PBEsol": 2.04, "RPBE": 1.89}, "solution energy, with the making of the vacancy, eV": {"from F₂ gas": {"static": {"r²SCAN": 1.6, "r²SCAN+rVV10": 1.59, "PBEsol": 1.59, "RPBE": 1.81}, "with zero-point energies": {"r²SCAN": 1.62, "r²SCAN+rVV10": 1.6, "PBEsol": 1.6, "RPBE": 1.83}}, "from HF, leaving H₂": {"static": {"r²SCAN": 4.43, "r²SCAN+rVV10": 4.41, "PBEsol": 4.39, "RPBE": 4.51}, "with zero-point energies": {"r²SCAN": 4.36, "r²SCAN+rVV10": 4.34, "PBEsol": 4.32, "RPBE": 4.44}}}, "binding energy, eV": {"static": {"r²SCAN": 2.7, "r²SCAN+rVV10": 2.81, "PBEsol": 3.09, "RPBE": 2.74}, "with zero-point energies": {"r²SCAN": 2.73, "r²SCAN+rVV10": 2.85, "PBEsol": 3.12, "RPBE": 2.77}}, "agreement": "r²SCAN, r²SCAN+rVV10, PBEsol and RPBE put the static binding energy from 2.70 to 3.09 eV, a spread of 14% of r²SCAN's value.", "log₁₀ of the vacancies per host atom that would trap half of the guests": {"100 °C": {"r²SCAN": -38.1, "r²SCAN+rVV10": -39.6, "PBEsol": -43.3, "RPBE": -38.7}, "400 °C": {"r²SCAN": -21.8, "r²SCAN+rVV10": -22.6, "PBEsol": -24.7, "RPBE": -22.1}, "800 °C": {"r²SCAN": -14.2, "r²SCAN+rVV10": -14.8, "PBEsol": -16.0, "RPBE": -14.4}}, "in r²SCAN": {"form": "The guest lies 0.84 Å from the nearest site, which is one of Ru. Site with no atom of its own within 0.7 Å: Ru (0.8 Å from the guest).", "guest's nearest atoms' distances, Å": {"Si": [1.86, 2.32, 2.32], "Ru": [2.31]}, "guest's Bader charge, e": -0.91, "guest's Bader volume, Å³": 9.0, "quanta of the guest's vibrations, meV": [24, 31, 38], "relaxation volume, Å³": 2.0, "strain energy of the fixed cell, eV": 0.0, "atoms around the guest (x y z from it, Å)": "Si 1.24 -1.24 -0.61; Ru -0.27 0.27 -2.28; Si -1.79 -1.30 -0.67; Si 1.30 1.79 -0.67; Si -1.77 1.77 -0.68; Si 1.18 -1.18 2.21; Ru -0.26 -2.76 0.82; Ru 2.76 0.26 0.82; Si -1.61 -1.15 2.15; Si 1.15 1.61 2.15; Si -1.58 1.58 2.12; Ru -3.15 0.23 0.78; Ru -0.23 3.15 0.78; Ru -0.24 -2.64 -2.11; Ru 2.64 0.24 -2.11"}}, "at the Si vacancy": {"lone vacancy's formation energy, eV": {"r²SCAN": 0.21, "r²SCAN+rVV10": 0.39, "PBEsol": 0.89, "RPBE": 0.44}, "solution energy, with the making of the vacancy, eV": {"from F₂ gas": {"static": {"r²SCAN": -0.2, "r²SCAN+rVV10": -0.17, "PBEsol": 0.41, "RPBE": 0.34}, "with zero-point energies": {"r²SCAN": -0.2, "r²SCAN+rVV10": -0.16, "PBEsol": 0.42, "RPBE": 0.34}}, "from HF, leaving H₂": {"static": {"r²SCAN": 2.62, "r²SCAN+rVV10": 2.65, "PBEsol": 3.22, "RPBE": 3.03}, "with zero-point energies": {"r²SCAN": 2.54, "r²SCAN+rVV10": 2.58, "PBEsol": 3.14, "RPBE": 2.96}}}, "binding energy, eV": {"static": {"r²SCAN": 2.73, "r²SCAN+rVV10": 2.89, "PBEsol": 3.11, "RPBE": 2.77}, "with zero-point energies": {"r²SCAN": 2.78, "r²SCAN+rVV10": 2.93, "PBEsol": 3.15, "RPBE": 2.81}}, "agreement": "r²SCAN, r²SCAN+rVV10, PBEsol and RPBE put the static binding energy from 2.73 to 3.11 eV, a spread of 14% of r²SCAN's value.", "log₁₀ of the vacancies per host atom that would trap half of the guests": {"100 °C": {"r²SCAN": -37.5, "r²SCAN+rVV10": -39.6, "PBEsol": -42.6, "RPBE": -38.0}, "400 °C": {"r²SCAN": -21.0, "r²SCAN+rVV10": -22.1, "PBEsol": -23.8, "RPBE": -21.2}, "800 °C": {"r²SCAN": -13.3, "r²SCAN+rVV10": -14.0, "PBEsol": -15.0, "RPBE": -13.5}}, "in r²SCAN": {"form": "The guest is on a site of Si, 0.0 Å from its centre.", "guest's nearest atoms' distances, Å": {"Ru": [2.62, 2.62, 2.62, 2.62, 2.62, 2.62, 2.62, 2.62], "Si": [2.87, 2.87, 2.87, 2.87, 2.87, 2.87]}, "guest's Bader charge, e": -0.77, "guest's Bader volume, Å³": 9.1, "quanta of the guest's vibrations, meV": [25, 25, 25], "relaxation volume, Å³": 0.4, "strain energy of the fixed cell, eV": 0.0, "atoms around the guest (x y z from it, Å)": "Ru 1.51 -1.51 -1.51; Ru -1.51 1.51 -1.51; Ru 1.51 1.51 1.51; Ru -1.51 -1.51 -1.51; Ru 1.51 -1.51 1.51; Ru -1.51 1.51 1.51; Ru -1.51 -1.51 1.51; Ru 1.51 1.51 -1.51; Si 0.00 -2.87 0.00; Si 0.00 0.00 2.87; Si -2.87 0.00 0.00; Si 0.00 0.00 -2.87; Si 2.87 0.00 0.00; Si 0.00 2.87 0.00"}}}, "run_times": ["a perfect crystal, relaxed in r²SCAN in VASP, 4 runs (2 atoms): 43 to 171 s each on 32 vCPUs (AMD EPYC, Intel Xeon).", "a perfect crystal, relaxed in PBEsol in VASP, 3 runs (2 atoms): 35 to 61 s each on 32 vCPUs (AMD EPYC, Intel Xeon).", "a perfect crystal, relaxed in RPBE in VASP, 3 runs (2 atoms): 33 to 104 s each on 32 vCPUs (AMD EPYC, Intel Xeon).", "a perfect crystal, relaxed in r²SCAN+rVV10 in VASP, 3 runs (2 atoms): 77 to 169 s each on 32 vCPUs (AMD EPYC, Intel Xeon).", "a reference gas, relaxed in r²SCAN in VASP, with its vibrations, 3 runs (2 atoms): 197 to 355 s each on 16 vCPUs (AMD EPYC, Intel Xeon).", "a reference gas, relaxed in PBEsol in VASP, with its vibrations, 3 runs (2 atoms): 142 to 195 s each on 16 vCPUs (AMD EPYC, Intel Xeon).", "a reference gas, relaxed in RPBE in VASP, with its vibrations, 3 runs (2 atoms): 90 to 153 s each on 16 vCPUs (AMD EPYC).", "a reference gas, relaxed in r²SCAN+rVV10 in VASP, with its vibrations, 3 runs (2 atoms): 550 to 829 s each on 16 vCPUs (AMD EPYC).", "single points in r²SCAN and r²SCAN+rVV10 in VASP, with Bader charges by critic2, and r²SCAN's levels on the fine mesh, 9 runs (107 to 109 atoms): 1,809 to 4,464 s each on 32 vCPUs (AMD EPYC, Intel Xeon).", "a PBEsol single point in VASP, on the coarse mesh, 9 runs (107 to 109 atoms): 493 to 692 s each on 16 vCPUs (AMD EPYC, Intel Xeon).", "a RPBE single point in VASP, on the coarse mesh, 9 runs (107 to 109 atoms): 665 to 1,094 s each on 16 vCPUs (AMD EPYC).", "a search for forms and paths with the learned potential PET-OMat-S 1.0, which only proposes structures (109 atoms): 586 s on 8 vCPUs (AMD EPYC).", "a search for forms and paths with the learned potential PET-MAD-S 1.6, which only proposes structures (109 atoms): 3,322 s on 8 vCPUs (AMD EPYC).", "the choice of the next runs, with any further paths from the learned potential PET-OMat-S 1.0, 7 runs: 2 to 4 s each on 4 vCPUs (AMD EPYC, Intel Xeon).", "a r²SCAN single point in VASP, to screen a proposed structure, 14 runs (107 to 109 atoms): 312 to 707 s each on 16 vCPUs (AMD EPYC, Intel Xeon).", "a r²SCAN relaxation in VASP, with the guest's force constants, 5 runs (108 to 109 atoms): 1,720 to 4,651 s each on 32 vCPUs (AMD EPYC, Intel Xeon).", "a r²SCAN search for a saddle in VASP, with the guest's force constants and a descent to its ends, 4 runs (109 atoms): 1,393 to 6,031 s each on 32 vCPUs (AMD EPYC, Intel Xeon).", "PBEsol single points in VASP, with and without spin, 4 runs (108 to 109 atoms): 1,139 to 1,308 s each on 16 vCPUs (AMD EPYC, Intel Xeon).", "a search for single sites' forms with the learned potential PET-MAD-S 1.6, which only proposes structures, 2 runs (107 atoms): 390 to 628 s each on 4 vCPUs (AMD EPYC).", "a search for single sites' forms with the learned potential PET-OMat-S 1.0, which only proposes structures, 2 runs (107 atoms): 212 to 390 s each on 4 vCPUs (AMD EPYC).", "a r²SCAN relaxation in VASP, 2 runs (107 atoms): 842 to 882 s each on 32 vCPUs (AMD EPYC).", "a search for the guest's forms at a vacancy with the learned potential PET-OMat-S 1.0, which only proposes structures, 4 runs (108 atoms): 102 to 181 s each on 8 vCPUs (AMD EPYC, Intel Xeon).", "a search for the guest's forms at a vacancy with the learned potential PET-MAD-S 1.6, which only proposes structures, 2 runs (108 atoms): 168 to 228 s each on 8 vCPUs (AMD EPYC)."]}